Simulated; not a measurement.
{"material": "P2₁/m V₂O₅(001) on Fm-3m LiCl(100)", "family": "junctions of semiconductors and insulators", "design": {"substrate": "LiCl", "film": "V2O5", "fit": 1}, "method": "One abrupt interface between two stoichiometric slabs in vacuum, at 0 K, with the film strained to the substrate. Indices are on the axes of each space group's standard setting. Each crystal was relaxed beforehand in r²SCAN+rVV10 in VASP. The learned potential PET-MAD ranked its faces and endings, and with D3 chose the arrangement, and but for magnetic metals and some other magnets set the film's thinning and inner displacements and each slab's far face, which DFT holds as they are. r²SCAN+rVV10 in our DFT code (PAW, 480 eV, dipole correction) relaxed up to 6 Å on each side of the interface, and the same atoms of each slab alone, for up to three pairs of endings. The values are those of the pair with the highest work of separation less the cost of its two cuts, which is the potential's less what the bare slabs gain in DFT. Band edges are those of the unstrained bulk crystals in HSE06, plus any spin–orbit shift from r²SCAN in VASP, lined up by the atoms' potentials in each slab's middle, and followed to the interface along any field there.", "check_against_measurements": {"summary": "The valence offsets were compared with published measurements on 103 pairs, whatever face was measured, and the conduction offsets on 40, many of them derived from measured gaps. They were 0.91 and 0.93 eV off (root mean square). Half of the valence offsets were within 0.38 eV, but 19 missed by over 1 eV, and the worst by 3.9 eV. Sorted afterwards, those with a face that is said to be made neutral by a partly filled plane, or with a warning of a field, did no better than predicting no change, and those with a gap of over 6 eV were about 1.2 eV off. The work and the dipole are unchecked. About a fifth of the library was added after this comparison: most of its magnets, ordered alloys and semimetals, every crystal of over 24 atoms, and those with Pr, Nd or a noble gas.", "properties": {"valence offset": {"bar": "missed, with a mean error in a change of 0.92 eV, against a bar of 0.35 and 1.76 for predicting no change", "least_change_taken_as_resolved": "0.95 eV"}, "conduction offset": {"bar": "missed, with a mean error in a change of 0.70 eV, against a bar of 0.35 and 1.42 for predicting no change", "least_change_taken_as_resolved": "0.95 eV"}}}, "known_limit": "Our DFT code often warns that a k-mesh, which is shifted off Γ, lacks the crystal's symmetry. For 107 bulk crystals with that warning, the HSE06 gaps were within 0.1 eV of VASP's. Its effect on the slabs is untested.", "warnings": ["Nothing tests how far the two crystals would react in time, or whether this interface could be grown. Other faces, endings or oxygen contents can give very different values."], "substrate": {"formula": "LiCl", "space_group": "Fm-3m", "lattice_lengths_A": [5.083, 5.083, 5.083], "face": "(100)", "cells_in_the_ending": 1, "outer_planes_before_relaxing": "LiCl, LiCl at 2.5 Å", "on_the_relaxed_bare_face": "each element's outermost atom lies at a depth of 0.0 Å for Cl and 0.2 Å for Li", "hse06_gap_eV": 7.89, "r2scan_rvv10_gap_without_spin_orbit_coupling_eV": 7.33, "spin_orbit_coupling_included": false, "bare_ionisation_energy_eV": 7.84, "bare_electron_affinity_eV": -0.05}, "film": {"formula": "V2O5", "space_group": "P2_1/m", "lattice_lengths_A": [6.248, 3.549, 6.996], "face": "(001)", "cells_in_the_ending": 1, "outer_planes_before_relaxing": "O, VO at 1.5 Å, O₂ at 2.2 Å, V at 2.8 Å", "on_the_relaxed_bare_face": "each element's outermost atom lies at a depth of 0.0 Å for O and 1.5 Å for V", "note": "The lattice lengths are the unstrained crystal's, and the bare levels the strained film's.", "hse06_gap_eV": 2.83, "r2scan_rvv10_gap_without_spin_orbit_coupling_eV": 1.75, "spin_orbit_coupling_included": false, "bare_ionisation_energy_eV": 9.77, "bare_electron_affinity_eV": 6.93}, "fit": "3 cells of V₂O₅(001) on 5 of LiCl(100), with [010] along [011], in 64.6 Å² and 206 atoms; the film is strained by +1.3% and −4.1% in the plane and +1.9% along its normal", "values": {"valence_offset_eV": -1.78, "conduction_offset_eV": -6.84, "work_of_separation_J_per_m2": 0.22, "shortest_distance_across_A": 2.11, "interface_dipole_eV": 0.15, "alignment": "staggered (type II), with the lower conduction edge in V₂O₅ and the higher valence edge in LiCl"}, "standard_errors": {}, "definitions": {"valence_offset_eV": "The film's valence edge less the substrate's.", "conduction_offset_eV": "The film's conduction edge less the substrate's.", "work_of_separation_J_per_m2": "The energy to part the interface into two relaxed slabs, with the film still strained.", "shortest_distance_across_A": "The shortest distance between an atom of the substrate and one of the film.", "interface_dipole_eV": "How far joining raises the film's levels against the substrate's, from where a common vacuum level puts them."}, "search": ["the learned potential PET-MAD, with D3's dispersion, relaxed 32 placings, and has a work of separation of 0.36 J/m² for this one", "LiCl ends, before relaxing and in one cell of its face, in LiCl, LiCl at 2.5 Å", "V₂O₅ ends, before relaxing and in one cell of its face, in O, VO at 1.5 Å, O₂ at 2.2 Å, V at 2.8 Å"], "other_endings": [], "bonding": "shortest distance across 2.11 Å (O–Li, the film's atom first); contacts within 1.17 times their covalent radii and 0.7 Å of both atoms' shortest: O–Li 3.1 per nm² at 2.11–2.26 Å", "structure": {"cell_A": [[3.594, 0.0, 0.0], [0.0, 17.97, 0.0], [0.0, 0.0, 56.0]], "symbols": "Li Cl Li Cl Li Cl Li Cl Li Cl Li Cl Li Cl Li Cl Li Cl Li Cl Li Cl Li Cl Li Cl Li Cl Li Cl Li Cl Li Cl Li Cl Li Cl Li Cl Li Cl Li Cl Li Cl Li Cl Li Cl Li Cl Li Cl Li Cl Li Cl Li Cl Li Cl Li Cl Li Cl Li Cl Li Cl Li Cl Li Cl Li Cl Li Cl Li Cl O O V O O V O O V O O V O O O O V O O V O O V O O V O O O O V O O V O O V O O V O O O O V O O V O O V O O V O O O O V O O V O O V O O V O O O O V O O V O O V O O V O O O O V O O V O O V O O V O O O O V O O V O O V O O V O O O O V O O V O O V O O V O O", "substrate_atoms": 80, "positions_from_the_learned_potential_A": [[1.8, 1.8, 7.53], [0.0, 17.97, 7.35], [0.01, 0.01, 9.9], [1.8, 1.79, 9.96], [1.8, 1.8, 12.48], [0.0, 0.0, 12.48], [0.0, 0.0, 15.02], [1.8, 1.8, 15.02], [1.8, 1.8, 17.56], [0.0, 0.0, 17.56], [0.0, 0.0, 20.1], [1.8, 1.8, 20.1], [1.8, 1.84, 22.71], [0.0, 17.95, 22.57], [0.0, 17.94, 25.01], [1.8, 1.71, 25.1], [1.8, 5.39, 7.53], [0.0, 3.59, 7.35], [0.01, 3.6, 9.9], [1.8, 5.39, 9.96], [1.8, 5.39, 12.48], [-0.0, 3.59, 12.48], [-0.0, 3.59, 15.02], [1.8, 5.39, 15.02], [1.8, 5.39, 17.56], [-0.0, 3.59, 17.56], [-0.0, 3.59, 20.1], [1.8, 5.39, 20.1], [1.8, 5.38, 22.89], [0.0, 3.61, 22.65], [0.0, 3.5, 25.41], [1.81, 5.39, 25.36], [1.8, 8.99, 7.53], [0.0, 7.19, 7.35], [0.01, 7.19, 9.9], [1.8, 8.98, 9.96], [1.8, 8.98, 12.48], [-0.0, 7.19, 12.48], [-0.0, 7.19, 15.02], [1.8, 8.98, 15.02], [1.8, 8.98, 17.56], [-0.0, 7.19, 17.56], [-0.0, 7.19, 20.1], [1.8, 8.98, 20.1], [1.8, 8.96, 22.7], [0.0, 7.17, 22.65], [0.0, 7.3, 25.29], [1.8, 9.1, 25.09], [1.8, 12.58, 7.53], [0.0, 10.78, 7.35], [0.01, 10.79, 9.9], [1.8, 12.58, 9.96], [1.8, 12.58, 12.48], [-0.0, 10.78, 12.48], [-0.0, 10.78, 15.02], [1.8, 12.58, 15.02], [1.8, 12.58, 17.56], [-0.0, 10.78, 17.56], [-0.0, 10.78, 20.1], [1.8, 12.58, 20.1], [1.8, 12.61, 22.75], [0.0, 10.81, 22.56], [0.0, 10.82, 25.0], [1.8, 12.56, 25.2], [1.8, 16.18, 7.53], [0.0, 14.37, 7.35], [0.01, 14.38, 9.9], [1.8, 16.17, 9.96], [1.8, 16.17, 12.48], [3.59, 14.38, 12.48], [3.59, 14.38, 15.02], [1.8, 16.17, 15.02], [1.8, 16.17, 17.56], [3.59, 14.38, 17.56], [3.59, 14.38, 20.1], [1.8, 16.17, 20.1], [1.8, 16.16, 22.75], [0.0, 14.38, 22.62], [3.59, 14.4, 25.26], [1.8, 16.2, 25.2], [2.04, 16.36, 48.65], [1.9, 12.65, 47.24], [2.01, 16.79, 47.15], [0.14, 16.8, 46.57], [1.9, 15.04, 46.26], [1.9, 13.5, 45.76], [0.11, 13.23, 45.31], [1.92, 17.47, 44.89], [0.12, 17.18, 44.46], [0.12, 15.65, 43.92], [1.91, 13.89, 43.61], [0.12, 13.89, 43.04], [0.12, 0.08, 42.99], [1.92, 16.45, 41.56], [0.12, 14.18, 41.5], [1.92, 12.58, 40.08], [1.92, 16.76, 40.02], [0.12, 16.73, 39.41], [1.92, 14.95, 39.23], [1.92, 13.48, 38.59], [0.12, 13.21, 38.15], [1.92, 17.38, 37.77], [0.12, 17.12, 37.34], [0.12, 15.65, 36.71], [1.92, 13.87, 36.52], [0.12, 13.84, 35.92], [0.12, 0.05, 35.85], [1.92, 16.42, 34.43], [0.12, 14.15, 34.37], [1.9, 12.61, 32.96], [1.92, 16.75, 32.9], [0.11, 16.76, 32.31], [1.89, 15.0, 32.0], [1.89, 13.47, 31.48], [0.09, 13.19, 31.03], [1.9, 17.43, 30.61], [0.12, 17.17, 30.18], [0.11, 15.63, 29.65], [1.88, 13.85, 29.37], [0.0, 13.85, 28.81], [0.11, 0.08, 28.69], [3.59, 14.28, 27.3], [2.04, 10.37, 48.65], [1.9, 6.66, 47.24], [2.01, 10.8, 47.15], [0.14, 10.81, 46.57], [1.9, 9.05, 46.26], [1.9, 7.51, 45.76], [0.11, 7.24, 45.31], [1.92, 11.48, 44.89], [0.12, 11.19, 44.46], [0.12, 9.66, 43.92], [1.91, 7.9, 43.61], [0.12, 7.9, 43.04], [0.12, 12.06, 42.99], [1.92, 10.46, 41.56], [0.12, 8.19, 41.5], [1.92, 6.59, 40.08], [1.92, 10.77, 40.02], [0.12, 10.74, 39.41], [1.92, 8.96, 39.23], [1.92, 7.49, 38.59], [0.12, 7.22, 38.15], [1.92, 11.39, 37.77], [0.12, 11.14, 37.34], [0.12, 9.66, 36.71], [1.92, 7.88, 36.52], [0.12, 7.85, 35.92], [0.12, 12.03, 35.85], [1.92, 10.43, 34.43], [0.12, 8.16, 34.37], [1.9, 6.63, 32.99], [1.92, 10.77, 32.91], [0.11, 10.78, 32.31], [1.9, 9.02, 32.02], [1.9, 7.48, 31.52], [0.1, 7.2, 31.07], [1.9, 11.42, 30.61], [0.11, 11.14, 30.19], [0.11, 9.61, 29.64], [1.88, 7.83, 29.4], [0.02, 7.79, 28.83], [0.11, 12.01, 28.7], [0.01, 8.09, 27.29], [2.04, 4.38, 48.65], [1.9, 0.67, 47.24], [2.01, 4.81, 47.15], [0.14, 4.82, 46.57], [1.9, 3.06, 46.26], [1.9, 1.52, 45.76], [0.11, 1.25, 45.31], [1.92, 5.49, 44.89], [0.12, 5.2, 44.46], [0.12, 3.67, 43.92], [1.91, 1.91, 43.61], [0.12, 1.91, 43.04], [0.12, 6.07, 42.99], [1.92, 4.47, 41.56], [0.12, 2.2, 41.5], [1.92, 0.6, 40.08], [1.92, 4.78, 40.02], [0.12, 4.75, 39.41], [1.92, 2.97, 39.23], [1.92, 1.5, 38.59], [0.12, 1.23, 38.15], [1.92, 5.4, 37.77], [0.12, 5.15, 37.34], [0.12, 3.67, 36.71], [1.92, 1.89, 36.52], [0.12, 1.86, 35.92], [0.12, 6.04, 35.85], [1.92, 4.44, 34.43], [0.12, 2.17, 34.37], [1.9, 0.62, 32.97], [1.91, 4.79, 32.92], [0.11, 4.8, 32.35], [1.9, 3.02, 32.04], [1.9, 1.49, 31.51], [0.1, 1.2, 31.06], [1.91, 5.44, 30.68], [0.12, 5.16, 30.29], [0.12, 3.61, 29.82], [1.88, 1.88, 29.41], [0.0, 1.92, 28.85], [0.11, 5.96, 28.76], [3.59, 2.52, 27.4]], "relaxed_positions_A": [[1.8, 1.8, 7.53], [0.0, 17.97, 7.35], [0.01, 0.01, 9.9], [1.8, 1.79, 9.96], [1.8, 1.8, 12.48], [0.0, 0.0, 12.48], [0.0, 0.0, 15.02], [1.8, 1.8, 15.02], [1.8, 1.8, 17.56], [0.0, 0.0, 17.56], [0.0, 0.0, 20.1], [1.8, 1.8, 20.1], [1.81, 1.81, 22.66], [0.01, 17.95, 22.59], [0.02, 17.93, 25.01], [1.82, 1.72, 25.12], [1.8, 5.39, 7.53], [0.0, 3.59, 7.35], [0.01, 3.6, 9.9], [1.8, 5.39, 9.96], [1.8, 5.39, 12.48], [0.0, 3.59, 12.48], [0.0, 3.59, 15.02], [1.8, 5.39, 15.02], [1.8, 5.39, 17.56], [0.0, 3.59, 17.56], [0.0, 3.59, 20.1], [1.8, 5.39, 20.1], [1.81, 5.39, 22.81], [0.01, 3.61, 22.69], [0.02, 3.54, 25.25], [1.81, 5.4, 25.4], [1.8, 8.99, 7.53], [0.0, 7.19, 7.35], [0.01, 7.19, 9.9], [1.8, 8.98, 9.96], [1.8, 8.98, 12.48], [0.0, 7.19, 12.48], [0.0, 7.19, 15.02], [1.8, 8.98, 15.02], [1.8, 8.98, 17.56], [0.0, 7.19, 17.56], [0.0, 7.19, 20.1], [1.8, 8.98, 20.1], [1.81, 8.98, 22.65], [0.01, 7.17, 22.68], [0.02, 7.27, 25.2], [1.82, 9.08, 25.1], [1.8, 12.58, 7.53], [0.0, 10.78, 7.35], [0.01, 10.79, 9.9], [1.8, 12.58, 9.96], [1.8, 12.58, 12.48], [0.0, 10.78, 12.48], [0.0, 10.78, 15.02], [1.8, 12.58, 15.02], [1.8, 12.58, 17.56], [0.0, 10.78, 17.56], [0.0, 10.78, 20.1], [1.8, 12.58, 20.1], [1.81, 12.6, 22.69], [0.01, 10.81, 22.58], [0.02, 10.82, 25.0], [1.82, 12.56, 25.24], [1.8, 16.18, 7.53], [0.0, 14.37, 7.35], [0.01, 14.38, 9.9], [1.8, 16.17, 9.96], [1.8, 16.17, 12.48], [3.59, 14.38, 12.48], [3.59, 14.38, 15.02], [1.8, 16.17, 15.02], [1.8, 16.17, 17.56], [3.59, 14.38, 17.56], [3.59, 14.38, 20.1], [1.8, 16.17, 20.1], [1.81, 16.16, 22.7], [0.01, 14.38, 22.67], [3.61, 14.39, 25.19], [1.82, 16.2, 25.26], [2.0, 16.34, 48.64], [1.86, 12.64, 47.23], [1.97, 16.77, 47.14], [0.1, 16.79, 46.56], [1.85, 15.03, 46.26], [1.86, 13.48, 45.75], [0.07, 13.21, 45.3], [1.88, 17.45, 44.88], [0.08, 17.17, 44.45], [0.07, 15.64, 43.91], [1.87, 13.88, 43.6], [0.08, 13.88, 43.03], [0.08, 0.07, 42.98], [1.88, 16.44, 41.55], [0.08, 14.17, 41.49], [1.88, 12.57, 40.07], [1.88, 16.75, 40.01], [0.08, 16.72, 39.4], [1.88, 14.94, 39.22], [1.88, 13.46, 38.58], [0.08, 13.2, 38.15], [1.88, 17.37, 37.77], [0.08, 17.11, 37.34], [0.08, 15.63, 36.7], [1.88, 13.85, 36.51], [0.08, 13.83, 35.91], [0.08, 0.03, 35.85], [1.88, 16.41, 34.42], [0.08, 14.13, 34.36], [1.87, 12.61, 32.95], [1.87, 16.75, 32.9], [0.08, 16.76, 32.31], [1.87, 15.0, 32.01], [1.87, 13.46, 31.47], [0.08, 13.17, 31.02], [1.87, 17.43, 30.63], [0.08, 17.15, 30.18], [0.08, 15.61, 29.65], [1.87, 13.83, 29.38], [0.05, 13.84, 28.8], [0.08, 0.05, 28.69], [3.63, 14.28, 27.3], [2.0, 10.36, 48.64], [1.86, 6.65, 47.23], [1.97, 10.78, 47.14], [0.1, 10.8, 46.56], [1.85, 9.04, 46.26], [1.86, 7.5, 45.75], [0.07, 7.22, 45.3], [1.88, 11.46, 44.88], [0.08, 11.18, 44.45], [0.07, 9.65, 43.91], [1.87, 7.89, 43.6], [0.08, 7.89, 43.03], [0.08, 12.05, 42.98], [1.88, 10.45, 41.55], [0.08, 8.18, 41.49], [1.88, 6.58, 40.07], [1.88, 10.76, 40.01], [0.08, 10.73, 39.4], [1.88, 8.95, 39.22], [1.88, 7.47, 38.58], [0.08, 7.21, 38.15], [1.88, 11.38, 37.77], [0.08, 11.12, 37.34], [0.08, 9.64, 36.7], [1.88, 7.86, 36.51], [0.08, 7.84, 35.91], [0.08, 12.01, 35.85], [1.88, 10.42, 34.42], [0.08, 8.14, 34.36], [1.87, 6.63, 32.99], [1.87, 10.77, 32.9], [0.08, 10.78, 32.3], [1.87, 9.02, 32.02], [1.87, 7.48, 31.5], [0.07, 7.19, 31.06], [1.88, 11.42, 30.62], [0.08, 11.13, 30.18], [0.08, 9.6, 29.64], [1.87, 7.81, 29.4], [0.05, 7.79, 28.83], [0.08, 12.0, 28.7], [0.04, 8.11, 27.3], [2.0, 4.37, 48.64], [1.86, 0.66, 47.23], [1.97, 4.79, 47.14], [0.1, 4.81, 46.56], [1.85, 3.05, 46.26], [1.86, 1.51, 45.75], [0.07, 1.24, 45.3], [1.88, 5.47, 44.88], [0.08, 5.19, 44.45], [0.07, 3.66, 43.91], [1.87, 1.9, 43.6], [0.08, 1.9, 43.03], [0.08, 6.06, 42.98], [1.88, 4.46, 41.55], [0.08, 2.19, 41.49], [1.88, 0.59, 40.07], [1.88, 4.77, 40.01], [0.08, 4.74, 39.4], [1.88, 2.96, 39.22], [1.88, 1.48, 38.58], [0.08, 1.22, 38.15], [1.88, 5.39, 37.77], [0.08, 5.13, 37.34], [0.08, 3.65, 36.7], [1.88, 1.87, 36.51], [0.08, 1.85, 35.91], [0.08, 6.02, 35.85], [1.88, 4.43, 34.42], [0.08, 2.15, 34.36], [1.87, 0.61, 32.97], [1.87, 4.78, 32.91], [0.08, 4.8, 32.35], [1.87, 3.02, 32.05], [1.87, 1.49, 31.5], [0.07, 1.19, 31.05], [1.87, 5.45, 30.69], [0.08, 5.15, 30.27], [0.08, 3.6, 29.8], [1.87, 1.87, 29.42], [0.05, 1.9, 28.85], [0.08, 5.95, 28.76], [3.64, 2.49, 27.4]], "largest_force_eV_per_A": 0.061}, "run_times": ["structure search with the learned potential PET-MAD and D3 (206 atoms): 489 s on 16 vCPUs (AMD EPYC).", "r²SCAN+rVV10 potentials and edges of a bulk crystal in our DFT code, 2 runs (2 to 14 atoms): 6 to 7 s each on 16 vCPUs (AMD EPYC).", "HSE06 band edges of a bulk crystal in our DFT code, 2 runs (2 to 14 atoms): 4 to 11 s each on 16 vCPUs (AMD EPYC).", "r²SCAN+rVV10 relaxation of a slab in our DFT code, 3 runs (80 to 206 atoms): 46 to 1,204 s each on 16 vCPUs (Intel Xeon).", "r²SCAN+rVV10 single point of a slab in our DFT code, 3 runs (80 to 206 atoms): 68 to 416 s each on 16 vCPUs (Intel Xeon)."]}